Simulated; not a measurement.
{"film": "amorphous In–Ga–Zn oxide (In:Ga:Zn = 1:3:2)", "defect": "one H in an oxygen vacancy", "series": "Single H atoms in oxygen vacancies in amorphous In–Ga–Zn oxide (In:Ga:Zn = 1:3:2), from site to site", "method": "Plane-wave PAW DFT in our DFT code, at the one k-point (¼, ¼, ¼) and at the film's own fixed lattice. r²SCAN found the structures, with the middle of a smooth cutoff at 330 eV in the searches and then at 540 eV. HSE06, DD-PBE0 and HISS are single points at those structures, at 510 eV. DD-PBE0 has 1/ε∞ = 0.294 of exact exchange, by the film's calculated ε∞, and HISS is a double range-separated hybrid. An even number of electrons was relaxed without spin, and then tested for a lower magnetic state in r²SCAN, but in the hybrids only at saddles with a narrow gap. \"HSE06, relaxed\" is no single point, but has each structure converged again in HSE06. At each charge DFT relaxed starting structures about the site, and for a full shell that stayed there a learned potential proposed more. The lowest form at the site was taken, which needn't be the lowest in the cell. Where hops were searched, it then settled, step by step, into any lower minimum that it reaches with its electrons kept, either over less than 0.2 eV or, if that minimum is no hop away, by a way no higher than its lowest hop. Values are for the settled form unless they say otherwise. Only forms with the H on metal were searched, and a hydroxyl beside trapped electrons may lie lower. Further electrons count as the defect's if a metal within 4.2 Å of the H has a good share of them, so their trap may be a new bond beside it. Some starts at −1 moved metals or an O by 1 to 3 Å to make room for one, and how fast such a form arises is unknown. The learned potential followed up only the first round of those starts, and only where that gave a new or lower form. A hop moves an O or H by over 1.5 Å to another site, or changes what an H is bonded to. It keeps any trapped electrons at every minimum and saddle on its way, and in r²SCAN has a barrier back of at least 0.15 eV. Its barrier is r²SCAN's highest saddle over the start, with no zero-point energy or correction for images. Where it has several, those within 0.1 eV of that one were tested too, and some lower ones, as where its prefactor is large. Its rate adds the waiting time over any of them that lengthens the wait by a quarter or more in some method. An untested one may still be the slowest. A rate is along that one way, and counts no time in any minimum but the start. A hop's end may fall further. A single hop may be undone, so these aren't the activation energies of diffusion. Climbing-image nudged elastic bands (NEBs) ran towards the likeliest neighbouring minima. A saddle was sought at each hump, and any that converged was relaxed down both sides, until saddles, or NEBs with no hump, joined the two ends, or a few rounds had run. The lowest hops found are given, with each sort of end in turn. Rates are from harmonic transition-state theory with quantum modes and no thermal expansion, times Skodje and Truhlar's tunnelling factor for a parabolic barrier. A prefactor is one saddle's rate divided by exp(−barrier/kT), so it includes the zero-point energy, which the barrier leaves out. Every method's rate has r²SCAN's prefactor, in which any other mode within 15 cm⁻¹ of zero counts as 15. The modes are the whole cell's, at the lower cutoff. Structures and charges are r²SCAN's. In, Ga and Zn count as bonded to O within 2.65, 2.35 and 2.5 Å, and to H within 2.45, 2.2 and 2.25. A bond to O is broken or made if it passes that by 0.15 Å on both sides. Coordinates are in Å from the O, the vacant site, the H or the middle of two H.", "film's_making": "The film is modelled by 8 cubic, periodic and stoichiometric cells of 168 atoms, with no surface and no hydrogen of their own. A learned potential cooled each from a melt, at 10 K/ps from 1,900 to 700 K, at no pressure. r²SCAN relaxed the cells to zero pressure, though a cube keeps a shear stress of about 1 GPa, and aged them: it put a vacancy (neutral, and +2) or a proton at each O, or a hydride beside each metal atom, relaxed, undid that and relaxed again, and kept any form that was over 0.04 eV lower with no O–O or metal–metal bond. A wider search can still find lower ones. A sputtered or ALD film isn't made so, and its structure may differ.", "known_errors": "At 34 sites r²SCAN's search was repeated with twice the effort and another seed. Of their 50 lowest barriers, 37 stayed within 0.05 eV. The rest moved by a median of 24%, and three several-fold, mostly as the defect began in another form. At the full cutoff and with opposite finite differences, 12 hops' r²SCAN prefactors moved by 0.08 of a decade (root mean square; 20%), but the harmonic approximation itself wasn't tested. Converged again in cells eight times as large, in r²SCAN at the lower cutoff, 61 barriers moved by 0.10 eV (root mean square; 12% of their mean), and most where the defect rearranges the film widely. Nine more had saddles whose filled level lay over r²SCAN's conduction edge or within 0.3 eV of it, and at least four of those ionised. Even with their electrons kept at the defect, the nine fell by 25% on average (17% in HSE06 at those structures), and two by over 75%. At the same structures, 31 r²SCAN barriers differed in VASP by 0.05 eV (root mean square; 6%). Against the RPA at the same structures, 36 barriers of defects with H were on average 12% lower in r²SCAN, and 7 to 8% in HSE06 and DD-PBE0, while HISS's scattered by 12%. For 24 of bare vacancies, the root mean square difference was 5% in HSE06 and DD-PBE0, 10% in r²SCAN and 14% in HISS.", "lab_check": "We found no measured barrier or rate that is known to be this defect's, so these values are unchecked. Models of films' anneals and transistors' drift that were built on like calculations have missed their tests against measurements.", "cell": {"atoms": "In12 Ga36 Zn24 O96", "side_Å": 12.77, "film's_density_g/cm³": 5.48}, "site": "cell 6, site 142 (Ga2Zn), an O that was chosen at random, apart from its cell's others", "charges": [{"charge": "+1", "start": {"vacant_O_site_in_the_perfect_film": {"its_metals_(and_how_many_O_each_has)": "Ga at 1.83 Å (4 O), Ga at 1.84 Å (4 O), Zn at 1.95 Å (4 O)", "Bader_charge_e": -1.31, "electron's_potential_energy_over_the_mean_at_O_eV": -0.84}, "hydrogen_is": "H on metal", "hydrogen": [{"nearest_O_Å": 2.529, "its_metals": "Ga at 1.57 Å (3 O), Zn at 2.08 Å (4 O)", "Bader_charge_e": -0.4}]}, "search": "75 relaxations at neighbouring places, 45 NEBs and 50 saddles", "hops": [{"hop": "the O about the H rearrange", "saddles_on_the_way": 4, "at_the_highest": "a rearrangement on the way", "H_moves_Å": [1.05], "film's_change": {"furthest_move": "O by 2.07 Å", "move_over_0.5_Å": "10 O, 5 Ga, 4 Zn and 1 In", "bonds_broken": "3 In–O, 4 Ga–O and 6 Zn–O", "bonds_made": "2 Ga–O and 5 Zn–O"}, "saddle": {"its_unstable_mode_moves_most": "O", "hydrogen": [{"nearest_O_Å": 2.487, "its_metals": "Ga at 1.59 Å (3 O), Zn at 1.81 Å (3 O)", "Bader_charge_e": -0.41}], "moving_O's_metals": "Ga at 1.76 Å (4 O), Zn at 1.86 Å (4 O)", "atoms_within_3.5_Å_of_the_moving_O_xyz": "O 0.00 0.00 0.00; Ga 1.30 -0.86 -0.83; Zn -0.06 1.80 0.47; H 1.02 -1.31 1.85; Zn -0.71 -1.28 2.38; O 0.78 -2.56 -1.26; O -2.04 2.13 0.77; O 1.61 0.13 -2.70; In -0.85 1.20 -2.79; O -0.29 2.78 -1.46; O 3.03 -1.25 -0.42; O -1.22 -0.86 -3.02; O 0.54 2.58 2.16; O 3.17 1.36 -0.11", "imaginary_wavenumber_cm⁻¹": 90}, "end": {"hydrogen_is": "H on metal", "hydrogen": [{"nearest_O_Å": 2.351, "its_metals": "Ga at 1.57 Å (3 O), Ga at 1.83 Å (3 O)", "Bader_charge_e": -0.45}]}, "end_over_the_start_eV": {"r²SCAN": 0.78, "HSE06": 0.63, "DD-PBE0": 0.58, "HISS": 0.34, "HSE06, relaxed": 0.59}, "barrier_eV": {"r²SCAN": 0.96, "HSE06": 0.81, "DD-PBE0": 0.77, "HISS": 0.56, "HSE06, relaxed": 0.81}, "barrier's_range_across_methods": {"eV": 0.4, "percent_of_their_mean": 51}, "zero-point_change_eV": 0.1, "other_saddles_that_slow_it": [{"over_r²SCAN's_highest_eV": {"r²SCAN": -0.12, "HSE06": -0.1, "DD-PBE0": -0.12, "HISS": -0.12}, "imaginary_wavenumber_cm⁻¹": 62, "zero-point_change_eV": 0.11, "prefactor_THz": {"100 °C": 0.075, "250 °C": 0.13, "400 °C": 0.16}}], "rates": {"100 °C": {"prefactor_THz": 0.15, "log10_of_the_rate_per_second": {"r²SCAN": -1.8, "HSE06": 0.1, "DD-PBE0": 0.7, "HISS": 3.5, "HSE06, relaxed": 0.2}, "range_in_decades": 5.4, "H's_rate_over_D's": 1.0}, "250 °C": {"prefactor_THz": 0.27, "log10_of_the_rate_per_second": {"r²SCAN": 2.1, "HSE06": 3.5, "DD-PBE0": 3.9, "HISS": 5.9, "HSE06, relaxed": 3.5}, "range_in_decades": 3.8, "H's_rate_over_D's": 1.0}, "400 °C": {"prefactor_THz": 0.34, "log10_of_the_rate_per_second": {"r²SCAN": 4.2, "HSE06": 5.3, "DD-PBE0": 5.7, "HISS": 7.2, "HSE06, relaxed": 5.3}, "range_in_decades": 3.0, "H's_rate_over_D's": 1.0}}, "notes": ["Its rates, and H's over D's (in r²SCAN), count the other saddle given too, while the barrier and the prefactor beside them are those of r²SCAN's highest alone. A height over it is from single points at both saddles, as the search left them, with spin tested only at a narrow gap. Relaxed HSE06 takes HSE06's."]}, {"hop": "from H on metal to a hydroxyl", "saddles_on_the_way": 1, "H_moves_Å": [2.04], "film's_change": {"furthest_move": "Zn by 1.03 Å", "move_over_0.5_Å": "1 Zn and 1 O", "bonds_broken": "3 Zn–O", "bonds_made": "1 Ga–O and 2 Zn–O"}, "saddle": {"its_unstable_mode_moves_most": "H", "hydrogen": [{"nearest_O_Å": 1.372, "next_O_Å": 2.77, "between_those_O_Å": 3.35, "nearest_O's_metals": "Ga at 1.82 Å (4 O), Ga at 1.85 Å (4 O)", "its_metals": "Ga at 1.86 Å (3 O), Zn at 1.95 Å (3 O)", "Bader_charge_e": 0.05}], "atoms_within_3.5_Å_of_the_moving_H_xyz": "H 0.00 0.00 0.00; O -0.44 -0.40 -1.24; Ga 1.29 -0.01 1.34; Zn -1.36 0.34 1.35; Ga -0.12 0.84 -2.52; O -1.46 -1.59 1.72; O 1.62 -1.93 1.52; Ga -1.54 -1.74 -1.88; O 3.01 0.45 0.73; Zn 0.52 -3.14 0.42; O 1.72 0.66 -2.70; O -1.18 -3.07 -0.55; O -0.18 2.66 -2.17; O -3.08 -1.36 -0.90", "imaginary_wavenumber_cm⁻¹": 1188}, "end": {"hydrogen_is": "a hydroxyl", "hydrogen": [{"nearest_O_Å": 0.974, "next_O_Å": 2.72, "between_those_O_Å": 2.78, "nearest_O's_metals": "Ga at 1.86 Å (5 O), Ga at 1.88 Å (5 O)", "Bader_charge_e": 0.57}], "trapped_electrons": {"of_the_highest_filled_level": "Ga with 3 O has 22% (and gains 0.79 e), Zn with 3 O has 18% (and gains 0.40 e)", "closest_of_those_metals": "Ga–Zn at 2.47 Å, against 3.10 in the perfect film"}}, "end_over_the_start_eV": {"r²SCAN": 0.31, "HSE06": 0.24, "DD-PBE0": 0.25, "HISS": 0.25, "HSE06, relaxed": 0.23}, "barrier_eV": {"r²SCAN": 0.98, "HSE06": 1.0, "DD-PBE0": 1.04, "HISS": 1.11, "HSE06, relaxed": 1.0}, "barrier's_range_across_methods": {"eV": 0.13, "percent_of_their_mean": 13}, "zero-point_change_eV": -0.08, "rates": {"100 °C": {"prefactor_THz": 1400.0, "log10_of_the_rate_per_second": {"r²SCAN": 1.9, "HSE06": 1.7, "DD-PBE0": 1.1, "HISS": 0.1, "HSE06, relaxed": 1.7}, "range_in_decades": 1.8, "H's_rate_over_D's": 3.8}, "250 °C": {"prefactor_THz": 520.0, "log10_of_the_rate_per_second": {"r²SCAN": 5.2, "HSE06": 5.1, "DD-PBE0": 4.7, "HISS": 4.0, "HSE06, relaxed": 5.1}, "range_in_decades": 1.3, "H's_rate_over_D's": 2.3}, "400 °C": {"prefactor_THz": 340.0, "log10_of_the_rate_per_second": {"r²SCAN": 7.2, "HSE06": 7.1, "DD-PBE0": 6.7, "HISS": 6.2, "HSE06, relaxed": 7.1}, "range_in_decades": 1.0, "H's_rate_over_D's": 1.9}}}, {"hop": "from H on metal to a hydroxyl", "saddles_on_the_way": 5, "H_moves_Å": [1.48], "film's_change": {"furthest_move": "O by 1.57 Å", "move_over_0.5_Å": "8 O, 2 Zn and 2 Ga", "bonds_broken": "2 In–O, 1 Ga–O and 5 Zn–O", "bonds_made": "2 Ga–O and 5 Zn–O"}, "saddle": {"its_unstable_mode_moves_most": "H", "hydrogen": [{"nearest_O_Å": 1.265, "next_O_Å": 3.0, "between_those_O_Å": 4.1, "nearest_O's_metals": "Ga at 1.84 Å (4 O), Zn at 1.97 Å (4 O), Zn at 2.24 Å (4 O)", "Bader_charge_e": 0.16}], "atoms_within_3.5_Å_of_the_moving_H_xyz": "H 0.00 0.00 0.00; O -0.82 0.56 -0.79; Ga 1.13 -0.99 1.08; Zn -1.74 -0.51 0.96; Ga -0.32 -0.24 -2.37; Zn -1.06 2.51 -0.90; O 2.90 -0.56 0.53; O -1.39 0.88 2.55; O 1.50 -0.17 -2.72; O -0.20 -2.07 -2.45; Ga -0.20 2.35 2.28; O -1.72 -2.37 1.62; O 2.22 2.07 -1.42; O 1.55 1.90 2.29; O 1.28 -0.89 3.01; O -0.43 3.33 0.74", "imaginary_wavenumber_cm⁻¹": 1129}, "end": {"hydrogen_is": "a hydroxyl", "hydrogen": [{"nearest_O_Å": 0.979, "next_O_Å": 2.85, "between_those_O_Å": 2.93, "nearest_O's_metals": "Ga at 1.87 Å (5 O), Zn at 1.94 Å (5 O)", "Bader_charge_e": 0.56}], "trapped_electrons": {"of_the_highest_filled_level": "Ga with 3 O has 23% (and gains 0.83 e), Zn with 3 O has 15% (and gains 0.34 e)", "closest_of_those_metals": "Ga–Zn at 2.52 Å, against 3.10 in the perfect film"}}, "end_over_the_start_eV": {"r²SCAN": 0.78, "HSE06": 0.59, "DD-PBE0": 0.57, "HISS": 0.5, "HSE06, relaxed": 0.58}, "barrier_eV": {"r²SCAN": 1.39, "HSE06": 1.28, "DD-PBE0": 1.29, "HISS": 1.26, "HSE06, relaxed": 1.28}, "barrier's_range_across_methods": {"eV": 0.14, "percent_of_their_mean": 10}, "zero-point_change_eV": 0.01, "rates": {"100 °C": {"prefactor_THz": 6.5, "log10_of_the_rate_per_second": {"r²SCAN": -6.0, "HSE06": -4.5, "DD-PBE0": -4.6, "HISS": -4.2, "HSE06, relaxed": -4.5}, "range_in_decades": 1.8, "H's_rate_over_D's": 3.3}, "250 °C": {"prefactor_THz": 3.8, "log10_of_the_rate_per_second": {"r²SCAN": -0.8, "HSE06": 0.3, "DD-PBE0": 0.2, "HISS": 0.5, "HSE06, relaxed": 0.2}, "range_in_decades": 1.3, "H's_rate_over_D's": 2.1}, "400 °C": {"prefactor_THz": 3.0, "log10_of_the_rate_per_second": {"r²SCAN": 2.1, "HSE06": 2.9, "DD-PBE0": 2.8, "HISS": 3.1, "HSE06, relaxed": 2.9}, "range_in_decades": 1.0, "H's_rate_over_D's": 1.8}}}]}], "note_on_the_runs": "A run of rough relaxations has up to four, with the time of all and the steps of the longest.", "run_times": ["rough r²SCAN relaxations of a search, in our DFT code, 34 runs (168 atoms): 229 to 652 s each on 8 vCPUs (AMD EPYC, Intel Xeon).", "rough r²SCAN bands, with their saddles and descents, in our DFT code, 45 runs (168 atoms): 126 to 1,684 s each on 8 vCPUs (AMD EPYC, Intel Xeon).", "r²SCAN saddle search and single point, in our DFT code, 3 runs (168 atoms): 323 to 362 s each on 8 vCPUs (AMD EPYC).", "single points in HSE06, DD-PBE0, HISS, with the search for lower states, in our DFT code, 6 runs (168 atoms): 37 to 52 s each on one H200.", "HSE06 saddle search and single point, in our DFT code, 3 runs (168 atoms): 27 to 43 s each on one H200.", "r²SCAN relaxation and single point, in our DFT code, 3 runs (168 atoms): 214 to 291 s each on 8 vCPUs (AMD EPYC).", "HSE06 relaxation and single point, in our DFT code, 3 runs (168 atoms): 23 to 32 s each on one H200.", "the whole cell's rough r²SCAN force constants, by finite differences, in our DFT code, 4 runs (168 atoms): 165 to 219 s each on one H200.", "the whole cell's rough r²SCAN force constants, by finite differences, in our DFT code, 2 runs (168 atoms): 180 to 181 s each on one H100.", "single points in r²SCAN, HSE06, DD-PBE0, HISS, with the search for lower states, in our DFT code, 3 runs (168 atoms): 40 to 48 s each on one H100."]}